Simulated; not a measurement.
{"formula": "Cu3TiTe2Se2", "space_group": "Cmm2", "property": "orbital make-up of the electronic states", "method": {"name": "r²SCAN, with Löwdin's projections of the states", "program": "our DFT code", "known_error": "In our tests on 61 crystals, our DFT code and VASP agreed within 0.05 eV on a centre and 1 point on a share nine times in ten, but another choice of orbitals often changes a share by 10 to 60% of itself, and typically moves a centre by 0.1 eV, or by 0.3 for an early metal's d and 0.7 for a metal's p."}, "notes": ["Our DFT code projects the states on free atoms' orbitals, made orthogonal by Löwdin's method, and our own script averages over energy, so counts and shares are approximate.", "A shell's centre is the mean energy of the middle 80% of its filled states, over all its element's atoms, and its marks are the means around their 10% and 90% points. Its count includes its share of the bonds, so a formally empty shell has one too.", "Energies are from the Fermi level, and states are counted down to −12 eV, or −17 for Ti 3d, Te 5s, Te 5p and Se 4p. A shell may have gaps between its marks, so its centre is a mean and needn't be a level. Weight in a distant band can pull a mark far out, and the centre too.", "Densities of states are of both spins, and are converged to about 5%, except beside narrow peaks and in dips. Those at the Fermi level are averaged over about 0.1 eV, so beside a steep edge they take in its tail.", "The rest of the states lies in shells that aren't named, such as most elements' outer s, or in no orbital, as between the atoms. Most metals' empty p shells aren't projected on, so their neighbours' counts and shares take in part of that weight.", "These states are calculated without spin–orbit coupling, which would split Se 4p and Te 5p."], "values": {"filled_shells": {"Cu 3d": {"electrons_per_atom": 9.7, "centre_eV": -2.33, "lower_mark_eV": -3.5, "upper_mark_eV": -1.1}, "Ti 3d": {"electrons_per_atom": 2.9, "centre_eV": -1.95, "lower_mark_eV": -5.7, "upper_mark_eV": -0.4}, "Te 5s": {"electrons_per_atom": 1.8, "centre_eV": -11.09, "lower_mark_eV": -11.4, "upper_mark_eV": -7.1}, "Te 5p": {"electrons_per_atom": 4.4, "centre_eV": -2.57, "lower_mark_eV": -4.6, "upper_mark_eV": -0.5}, "Se 4p": {"electrons_per_atom": 4.7, "centre_eV": -3.01, "lower_mark_eV": -4.7, "upper_mark_eV": -0.7}}, "states_at_the_fermi_level_per_eV_per_atom": 0.71, "mean_states_per_eV_per_atom_in_ranges_from_the_fermi_level": {"−1.5 to 0 eV": 1.05, "−0.3 to 0 eV": 0.96, "0 to 0.3 eV": 0.42, "0 to 1.5 eV": 0.084}, "shares_at_the_fermi_level_percent": {"Te 5p": 34, "Cu 3d": 30, "Se 4p": 20, "Ti 3d": 13, "the rest": 4}, "states_at_the_fermi_level_per_eV_per_atom_of_its_element": {"Cu 3d": 0.57, "Ti 3d": 0.72, "Te 5s": 0.004, "Te 5p": 0.97, "Se 4p": 0.56}}, "structure": {"cell": {"a": 8.253, "b": 7.988, "c": 5.836}, "sites": [["Cu", "2a", 0, 0, 0], ["Cu", "4c", 0.25, 0.25, 0.476], ["Ti", "2a", 0, 0, 0.4974], ["Te", "4d", 0.2614, 0, 0.7585], ["Se", "4e", 0, 0.242, 0.2518]], "relaxed_in": "r²SCAN", "starting_structure": "a guess, made by putting other elements into another crystal's structure, and relaxing or resizing it with learned potentials"}, "ground_state": {"method": "r²SCAN", "program": "our DFT code", "energy_above_hull_meV_per_atom": 18, "magnetic_order": "none"}, "notes_on_the_results": {"notes": ["Within 1.5 eV of the Fermi level the density of states, per eV and atom and averaged over about 0.1 eV, is highest (1.95) at −1.35 eV. It stays above half of that from −1.83 to −0.93 eV, which reaches beyond those 1.5 eV. Unaveraged, it is under 0.002, as in a gap or a very light band, from about +0.38 to +1.68 eV."]}, "run_times": {"this_property": ["Our DFT code, r²SCAN single point with density of states (8 atoms, 6×6×6 k-mesh, 1,584-point k-mesh for the density of states): 39 s on 16 vCPUs (AMD EPYC)."]}}